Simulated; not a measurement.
{"formula": "Ac4O4Se3", "space_group": "Amm2", "property": "effective masses", "method": {"name": "r²SCAN without spin–orbit coupling or phonons, as the bare bands' conductivity masses, averaged over each edge's carriers at 300 K", "program": "The DFT code and BoltzTraP2 26.3.1", "known_error": "In our tests against HSE06 with spin–orbit coupling, r²SCAN's mean masses were 8% off for the electrons of 12 semiconductors and 13% off for the holes of nine, which were mostly too light."}, "notes": ["A carrier's mass is the harmonic mean over directions.", "The distance to the next band is the least at one k-point, among the states within 0.1 eV of the edge.", "Spin–orbit coupling on its heavy atoms can change the masses markedly.", "Coordinates of k are in the reciprocal axes of the conventional cell.", "The remaining notes are on the crystal's structure and ground state.", "The gap in r²SCAN is typically 20 to 30% too narrow, by our tests."], "structure": {"cell": {"a": 8.783, "b": 4.253, "c": 13.781}, "sites": [["Ac", "2a", 0, 0, 0], ["Ac", "2b", 0.5, 0, 0.0173], ["Ac", "4c", 0.2367, 0, 0.6874], ["O", "2a", 0, 0, 0.5881], ["O", "2b", 0.5, 0, 0.6147], ["O", "4c", 0.2435, 0, 0.0911], ["Se", "2a", 0, 0, 0.312], ["Se", "4c", 0.3576, 0, 0.3576]], "relaxed_in": "r²SCAN", "starting_structure": "a guess, made by putting other elements into another crystal's structure, and relaxing or resizing it with learned potentials"}, "values": {"electron_mass_mₑ": 0.32, "electron_masses_by_direction_mₑ": {"along a": 0.12, "along b": 1.7, "along c": 2.3}, "electron_density_of_states_mass_mₑ": 0.7, "effective_density_of_conduction_states_at_300_K_per_cm3": 1.5e+19, "conduction_bottom_at": "zone-boundary point k = (0.5, 0, 0)", "distance_to_the_next_conduction_band_eV": 1.48, "hole_mass_mₑ": 0.56, "hole_masses_by_direction_mₑ": {"along a": 0.19, "along b": 11, "along c": 24}, "hole_density_of_states_mass_mₑ": 3.8, "effective_density_of_valence_states_at_300_K_per_cm3": 1.8e+20, "valence_top_at": "near k = (0.5, 0.35, 1)", "distance_to_the_next_valence_band_eV": 0.0}, "ground_state": {"method": "r²SCAN", "program": "dft", "energy_above_hull_meV_per_atom": 0, "magnetic_order": "none"}, "run_times": {"this_property": ["r²SCAN single point with band energies, 2 runs (11 atoms, 40 k-points): 42 s (bands at 1 k-point) and 93 s (bands at 52 k-points) on 4 vCPUs (Intel Xeon).", "r²SCAN single point with band energies, 5 runs (11 atoms, 40 k-points): from 50 s (bands at 205 k-points) to 1.7 min (bands at 320 k-points) on 16 vCPUs (Intel Xeon), summing to 6.7 min.", "BoltzTraP2, band interpolation and Boltzmann transport (11 atoms, 3 bands, 729 irreducible k-points): 25 s on 4 vCPUs (AMD EPYC).", "Together these used 2.0 vCPU-hours."]}}